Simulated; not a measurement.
{"property": "cleavage", "host": "AlN", "host_structure": "wurtzite", "plane": "(0 0 0 1)", "series": ["The cleavage of wurtzite AlN", "The cleavage of wurtzite crystals on (0 0 0 1)"], "definition": "The work of separation is the energy to part the crystal at a cut, per unit area, and so is the sum of the two new faces' energies. The rigid one moves the two sides apart with no atom relaxed, and the traction is its slope with the opening. The cut is the one with the lowest relaxed work that was found in the plane's own cell, and the lowest work also counts any wider cell that was searched. Griffith's toughness is the stress intensity at which a sharp mode-I crack on this plane releases the lowest work, by anisotropic elasticity in plane strain. It is given as a range over the directions of the crack's front. It leaves out lattice trapping and plastic flow, so a ductile metal's real toughness is far higher. The z axis is the plane's normal, so a slab's upper face is (0 0 0 1).", "method": "r²SCAN in VASP 6.6.1 (a patched build), on 16 atoms that are 19.9 Å thick, in a cell of 3.10 × 3.10 Å at 60°, with about 12.5 Å of vacuum once they're apart. The learned potential PET-MAD ranked 3 cuts of the plane's own cell, and searched the lowest for other forms, in 62 relaxations from shakes and bursts of heat. It searched 1 doubled cell and the 2×2 one likewise, for reconstructions and stepped cuts, in 3528 more. r²SCAN then relaxed the starts that are listed, and every value and structure here is DFT's. No atom was added or removed, and a reconstruction of a longer period would be missed. Forms in which N or O pairs as in a molecule were left out, where there was any other. Proposed forms in which a layer peels off were left out, since in a metastable crystal they begin another phase. So were clean faces on which the search's heat or hard shakes had put an atom on another element's site, or sunk one metal below another, which takes diffusion. The slab's middle, with 4 of its atoms, was held as in the crystal. The rest was relaxed on 64 k-points, and the energy is on 144 k-points, with Gaussian smearing of 0.1 eV and, where its faces differ, a dipole correction. A relaxation had that only if the slab has a gap and its two vacuum levels differ by over 1 eV. The closed cell has the same points in the plane, and its cut was opened by lengthening its third vector, with fewer points along that as it opens. All values are from plane waves to 600 eV and the PAW datasets Al and N_GW_new. Stresses were corrected for the basis's Pulay stress. Moments, parallel on each face, were tried on the atoms that lose bonds, in the rigid cut and in any low slab with a gap under 0.6 eV. A magnetic state is given if it's over 4 meV lower, so where moments are just setting in, a traction can be too high by a few per cent of the peak. PBEsol and r²SCAN+rVV10 repeated the key energies, and the traction at r²SCAN's peak, as single points on its structures, strained to their own lattices, but for r²SCAN+rVV10, which is on r²SCAN's. HSE06 repeated the relaxed work on the unstrained structures and 25 k-points, with r²SCAN's change to the finer mesh added. The other functionals had the starting moments of r²SCAN's magnetic states, and tried no others. Bader's charges are from critic2. Neighbours are listed out to 2.30 Å, or to 1.22 times the nearest one's distance if that is more, and gaps are those on the k-mesh. There is no spin–orbit coupling, zero-point motion or temperature.", "known_errors": "On the cases calculated so far, the main method missed its check against published measurements, most of them taken from abstracts or at second hand: Griffith's toughness was off by 31% (0.18 MPa√m) at the median of 37 measured planes of brittle crystals, and too low in 25, and the order was right in 92% of the pairs whose measurements differ by over 30%. The plane of lowest toughness was one that is seen to cleave most readily in 36 of 47 crystals. In a sample of planes, a finer k-mesh or a thicker slab moved the work by under 1%, but by 3% where a face reconstructs deeply. Single points in a second code, our DFT code, on the same structures gave most works within 2%, and all within about 4%. With dispersion a slab still attracts its images: twice the vacuum raised such functionals' works by up to 0.013 J/m², which is 3% of a layered crystal's. A harder search of the wider cells was then added wherever a wider form competes, except in metallic elements, but such a plane may have a still lower one. The traction is that of the cut of the lowest rigid work, and on the learned potential another cut's peak is over 10% lower in 4% of planes.", "doubts": ["Some of these results are doubtful; see the notes after them."], "rigid_work_of_separation_J_per_m2": {"r2SCAN": 7.96, "PBEsol": 7.7, "r2SCAN+rVV10": 8.34}, "relaxed_work_of_separation_J_per_m2": {"r2SCAN": 7.49, "PBEsol": 7.2, "r2SCAN+rVV10": 7.84, "HSE06": 7.65}, "relaxed_work_of_separation_in_a_wider_cell_J_per_m2": {"r2SCAN": 6.01, "PBEsol": 5.73, "r2SCAN+rVV10": 6.41, "HSE06": 5.9}, "agreement_on_the_lowest_work": "The methods span 0.68 J/m², or 11% of their mean size.", "peak_traction_GPa": {"r2SCAN": 51.2, "PBEsol": 48.2, "r2SCAN+rVV10": 51.9}, "agreement_on_the_traction": "The methods span 3.7 GPa, or 7% of their mean size.", "opening_at_the_peak_r2SCAN_ang": 0.6, "Griffith_toughness_r2SCAN_MPa_sqrt_m": [1.44, 1.44], "stiffness_along_the_normal_r2SCAN_GPa": 386, "cut": {"bonds_broken_in_the_cell": "1 Al–N of 1.90 Å", "outermost_atoms": "1 Al on the upper face and 1 N on the lower", "gap_between_its_atomic_planes_ang": 1.9, "bonds_broken_per_nm2": 12.0, "rigid_work_per_broken_bond_r2SCAN_eV": 4.15}, "perfect_crystal_r2SCAN": {"space_group": "P6_3mc (186)", "conventional_cell_to_which_the_indices_refer": {"a_ang": 3.105, "c_ang": 4.975, "gamma": 120.0}, "gap_eV": 4.93, "atoms": [{"element": "N", "neighbours_ang": "3 Al at 1.887, 1 Al at 1.899", "bader_charge_e": -2.41}, {"element": "Al", "neighbours_ang": "3 N at 1.887, 1 N at 1.899", "bader_charge_e": 2.41}]}, "rigid_opening_r2SCAN": {"columns": ["opening_ang", "energy_J_per_m2", "traction_GPa", "gap_eV", "largest_moment_muB"], "rows": ["0 | 0.0 | -0.02 | 4.93 | –", "0.15 | 0.251 | 29.7 | 4.81 | –", "0.3 | 0.819 | 44.1 | 4.26 | –", "0.45 | 1.533 | 50.2 | 3.63 | –", "0.6 | 2.296 | 51.2 | 2.98 | –", "0.8 | 3.304 | 49.4 | 2.17 | –", "1.05 | 4.468 | 43.5 | 1.31 | –", "1.4 | 5.83 | 34.2 | 0.43 | –", "1.9 | 7.057 | 16.1 | 0.0 | 0.3", "2.6 | 7.67 | 3.93 | 0.0 | 0.38", "3.6 | 7.847 | 0.74 | 0.0 | 0.4", "apart | 7.958 | – | 0.0 | 0.43"]}, "starts_on_the_coarser_mesh_r2SCAN": [{"start": "the rigid cut", "work_J_per_m2": 7.94}, {"start": "a trial of moments", "work_J_per_m2": 7.49, "ended": "as the one given"}, {"start": "a shake of the best", "work_J_per_m2": 7.49}, {"start": "the potential's lowest", "cells": 4, "cut": "another, which is stepped", "work_J_per_m2": 6.01, "ended": "as the one given"}, {"start": "the potential's lowest", "cells": 4, "cut": "another, which is stepped", "work_J_per_m2": 6.82}, {"start": "a trial of moments", "cells": 4, "cut": "another, which is stepped", "work_J_per_m2": 6.8}, {"start": "a trial of moments on every atom", "cells": 4, "cut": "another, which is stepped", "work_J_per_m2": 6.8}, {"start": "the potential's lowest", "cells": 4, "work_J_per_m2": 7.91}, {"start": "a trial of moments", "cells": 4, "work_J_per_m2": 7.41}, {"start": "a trial of moments on every atom", "cells": 4, "work_J_per_m2": 7.41}, {"start": "a shake of the best", "cells": 4, "cut": "another, which is stepped", "work_J_per_m2": 6.01}], "relaxed_slab_r2SCAN": {"slab_gap_eV": 0.0, "work_function_eV": {"upper_face": 4.17, "lower_face": 5.81}, "moment_muB_per_cell": 1.25, "outermost_atoms_of_the_upper_face": [{"element": "Al", "depth_ang": 0.0, "moved_outwards_ang": -0.01, "moved_sideways_ang": 0.0, "neighbours_ang": "3 N at 1.885", "bader_charge_e": 1.99, "moment_muB": 0.07}, {"element": "N", "depth_ang": 0.58, "moved_outwards_ang": 0.0, "moved_sideways_ang": 0.0, "neighbours_ang": "3 Al at 1.885, 1 Al at 1.929", "bader_charge_e": -2.51, "moment_muB": 0.11}], "outermost_atoms_of_the_lower_face": [{"element": "N", "depth_ang": 0.0, "moved_outwards_ang": -0.21, "moved_sideways_ang": 0.0, "neighbours_ang": "3 Al at 1.833", "bader_charge_e": -1.94, "moment_muB": 0.4}, {"element": "Al", "depth_ang": 0.38, "moved_outwards_ang": 0.0, "moved_sideways_ang": 0.0, "neighbours_ang": "3 N at 1.833, 1 N at 1.945", "bader_charge_e": 2.41, "moment_muB": -0.02}, {"element": "N", "depth_ang": 2.33, "moved_outwards_ang": -0.05, "moved_sideways_ang": 0.0, "neighbours_ang": "3 Al at 1.872, 1 Al at 1.945", "bader_charge_e": -2.37, "moment_muB": 0.07}], "structure": {"cell_ang": [[3.105, 0.0, 0.0], [1.552, 2.689, 0.0], [0.0, 0.0, 30.5]], "atoms_ang": ["N -1.552 -0.896 6.455", "Al -1.552 0.896 6.839", "N -1.552 0.896 8.784", "Al -1.552 -0.896 9.324", "N -1.552 -0.896 11.245", "Al -1.552 0.896 11.796", "N -1.552 0.896 13.713", "Al -1.552 -0.896 14.302", "N -1.552 -0.896 16.201", "Al -1.552 0.896 16.790", "N -1.552 0.896 18.708", "Al -1.552 -0.896 19.260", "N -1.552 -0.896 21.181", "Al -1.552 0.896 21.734", "N -1.552 0.896 23.663", "Al -1.552 -0.896 24.246"]}}, "slab_in_the_wider_cell_r2SCAN": {"cell": "6.21 × 6.21 Å at 60°", "sort": "a stepped cut, which shares the atoms otherwise between the sides", "work_function_eV": {"upper_face": 5.43, "lower_face": 2.9}, "outermost_atoms_of_the_upper_face": [{"element": "N", "depth_ang": 0.0, "neighbours_ang": "3 Al at 1.786", "bader_charge_e": -2.35}, {"element": "Al", "depth_ang": 0.19, "neighbours_ang": "3 N at 1.799", "bader_charge_e": 2.38}, {"element": "N", "depth_ang": 0.46, "neighbours_ang": "1 Al at 1.799, 2 Al at 1.865, 1 Al at 1.950", "bader_charge_e": -2.41}, {"element": "Al", "depth_ang": 0.61, "neighbours_ang": "1 N at 1.786, 2 N at 1.865, 1 N at 2.080", "bader_charge_e": 2.41}, {"element": "Al", "depth_ang": 2.41, "neighbours_ang": "2 N at 1.811, 1 N at 1.835, 1 N at 1.950", "bader_charge_e": 2.41}], "outermost_atoms_of_the_lower_face": [{"element": "Al", "depth_ang": 0.0, "neighbours_ang": "3 N at 1.862", "bader_charge_e": 2.17}, {"element": "N", "depth_ang": 0.83, "neighbours_ang": "1 Al at 1.862, 2 Al at 1.946, 1 Al at 1.960", "bader_charge_e": -2.37}, {"element": "N", "depth_ang": 1.02, "neighbours_ang": "3 Al at 1.775", "bader_charge_e": -2.36}, {"element": "Al", "depth_ang": 1.24, "neighbours_ang": "3 N at 1.960, 1 N at 1.999", "bader_charge_e": 2.42}, {"element": "Al", "depth_ang": 1.58, "neighbours_ang": "1 N at 1.775, 1 N at 1.864, 2 N at 1.946", "bader_charge_e": 2.4}], "structure": {"cell_ang": [[6.21, 0.0, 0.0], [3.105, 5.378, 0.0], [0.0, 0.0, 32.4]], "atoms_ang": ["Al -3.104 0.000 7.227", "Al 0.000 3.570 11.206", "Al 1.540 0.904 11.206", "Al 3.105 3.585 11.246", "N -1.660 0.834 8.055", "N 0.001 3.710 8.055", "N 1.661 0.834 8.055", "N 3.105 3.585 8.247", "Al -1.458 -0.950 8.806", "Al 0.000 1.793 8.463", "Al 1.459 -0.950 8.805", "Al 3.105 1.901 8.805", "N -1.557 -0.893 10.666", "N 0.000 1.793 10.462", "N 1.558 -0.893 10.666", "N 3.105 1.787 10.666", "Al -1.539 0.904 11.206", "Al 0.000 3.585 16.201", "Al 1.553 0.897 16.201", "Al 3.105 3.585 16.201", "N -1.543 0.902 13.099", "N 0.000 3.574 13.099", "N 1.543 0.902 13.099", "N 3.105 3.585 13.126", "Al -1.552 -0.896 13.713", "Al 0.000 1.793 13.713", "Al 1.553 -0.896 13.713", "Al 3.105 1.793 13.713", "N -1.552 -0.896 15.612", "N 0.000 1.793 15.612", "N 1.553 -0.896 15.612", "N 3.105 1.793 15.612", "Al -1.552 0.897 16.201", "Al 0.035 3.606 21.232", "Al 1.552 0.897 21.058", "Al 3.070 3.606 21.232", "N -1.552 0.897 18.099", "N 0.000 3.585 18.099", "N 1.553 0.897 18.099", "N 3.105 3.585 18.099", "Al -1.552 -0.896 18.688", "Al 0.000 1.793 18.688", "Al 1.553 -0.896 18.688", "Al 3.105 1.793 18.688", "N -1.553 -0.896 20.561", "N -0.014 1.801 20.583", "N 1.552 -0.912 20.583", "N 3.118 1.801 20.583", "Al -1.553 0.857 21.232", "Al 0.099 3.643 25.178", "Al 1.552 0.897 25.605", "Al 3.005 3.643 25.178", "N -1.553 0.923 23.103", "N -0.023 3.573 23.103", "N 1.552 0.897 22.915", "N 3.127 3.573 23.103", "Al -1.553 0.783 25.178", "Al 0.015 1.784 23.381", "Al 1.552 -0.878 23.381", "Al 3.089 1.784 23.381", "N -1.553 -0.896 25.790", "N 0.012 1.786 25.331", "N 1.552 -0.881 25.331", "N 3.092 1.786 25.331"]}}, "notes_on_the_results": {"doubts": ["HSE06 ended with another total moment than r²SCAN's, so its value may be another state's.", "The narrow slab's relaxation reaches its held middle, whose bonds changed by up to 1.0% and whose forces reach 0.8 eV/Å. So a thicker slab may give a lower work.", "The narrow slab relaxed without the dipole correction, though its faces' levels differ by 1.6 eV. With it its ions would move a little, and those levels with them.", "The cut's two faces differ, and charge or a field can pass between them through so thin a slab. The work may then depend on its thickness. The rigid cut has no gap, as is usual for a polar cut, whose work may be much lower with a stepped cut in a larger cell than was searched.", "The wider slab relaxed without the dipole correction, though its faces' levels differ by 2.5 eV. With it its ions would move a little, and those levels with them."]}, "run_times": ["r²SCAN relaxation of the crystal, in VASP (4 atoms): 196 s on 16 vCPUs (AMD EPYC).", "a search of cuts and their faces on the learned potential PET-MAD (16 atoms): 182 s on 16 vCPUs (AMD EPYC).", "r²SCAN relaxation of a slab, in VASP, 2 runs (16 atoms): 296 to 441 s each on 16 vCPUs (AMD EPYC, Intel Xeon).", "r²SCAN relaxation of a slab, from a shake, in VASP (16 atoms): 1,314 s on 16 vCPUs (AMD EPYC).", "r²SCAN single point of the closed cell, in VASP, 2 runs (16 atoms): 28 to 105 s each on 16 vCPUs (AMD EPYC).", "r²SCAN single point of a slab, in VASP, 4 runs (16 atoms): 369 to 1,223 s each on 16 vCPUs (AMD EPYC, Intel Xeon).", "r²SCAN single point of a partly opened cut, in VASP, 10 runs (16 atoms): 95 to 399 s each on 16 vCPUs (AMD EPYC, Intel Xeon).", "PBEsol relaxation of the crystal, in VASP (4 atoms): 38 s on 16 vCPUs (AMD EPYC).", "PBEsol single point of the closed cell, in VASP (16 atoms): 25 s on 16 vCPUs (Intel Xeon).", "PBEsol single point of a slab, in VASP, 2 runs (16 atoms): 79 to 128 s each on 16 vCPUs (AMD EPYC).", "PBEsol single point of a partly opened cut, in VASP (16 atoms): 51 s on 16 vCPUs (AMD EPYC).", "r²SCAN+rVV10 single point of the closed cell, in VASP (16 atoms): 85 s on 16 vCPUs (AMD EPYC).", "r²SCAN+rVV10 single point of a slab, in VASP, 3 runs (16 atoms): 506 to 952 s each on 16 vCPUs (AMD EPYC).", "r²SCAN+rVV10 single point of a partly opened cut, in VASP (16 atoms): 121 s on 16 vCPUs (AMD EPYC).", "HSE06 single point of the closed cell, in VASP (16 atoms): 210 s on 32 vCPUs (AMD EPYC).", "HSE06 single point of a slab, in VASP, 3 runs (16 to 64 atoms): 1,665 to 21,100 s each on 32 vCPUs (AMD EPYC, Intel Xeon).", "a search of faces in a wider cell on the learned potential PET-MAD, 6 runs (32 to 64 atoms): 801 to 7,548 s each on 16 vCPUs (AMD EPYC, Intel Xeon).", "r²SCAN relaxation of a slab, in VASP, 8 runs (64 atoms): 1,953 to 10,561 s each on 32 vCPUs (AMD EPYC, Intel Xeon).", "r²SCAN trial of moments, in VASP (64 atoms): 2,757 s on 32 vCPUs (Intel Xeon).", "r²SCAN relaxation of a slab, from a shake, in VASP (64 atoms): 3,278 s on 32 vCPUs (AMD EPYC).", "r²SCAN single point of a slab, in VASP, 5 runs (64 atoms): 377 to 6,731 s each on 32 vCPUs (AMD EPYC).", "PBEsol single point of a slab, in VASP, 3 runs (64 atoms): 909 to 1,827 s each on 32 vCPUs (AMD EPYC, Intel Xeon).", "r²SCAN+rVV10 single point of a slab, in VASP, 2 runs (64 atoms): 2,986 to 7,148 s each on 32 vCPUs (AMD EPYC, Intel Xeon).", "r²SCAN phonons and stiffness of the unstrained crystal, in VASP (32 atoms): 849 s on 32 vCPUs (AMD EPYC)."]}